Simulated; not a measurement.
{"material": "Pm-3m LaAlO₃(110) on F-43m GaSb(110)", "family": "junctions of semiconductors and insulators", "design": {"substrate": "GaSb", "film": "LaAlO3 Pm-3m", "fit": 1}, "method": "One abrupt interface between two stoichiometric slabs in vacuum, at 0 K, with the film strained to the substrate. Indices are on the axes of each space group's standard setting. Each crystal was relaxed beforehand in r²SCAN+rVV10 in VASP. The learned potential PET-MAD ranked its faces and endings, and with D3 chose the arrangement, and but for magnetic metals and some other magnets set the film's thinning and inner displacements and each slab's far face, which DFT holds as they are. r²SCAN+rVV10 in our DFT code (PAW, 480 eV, dipole correction) relaxed up to 6 Å on each side of the interface, and the same atoms of each slab alone, for up to three pairs of endings. The values are those of the pair with the highest work of separation less the cost of its two cuts, which is the potential's less what the bare slabs gain in DFT. Band edges are those of the unstrained bulk crystals in HSE06, plus any spin–orbit shift from r²SCAN in VASP, lined up by the atoms' potentials in each slab's middle, and followed to the interface along any field there.", "check_against_measurements": {"summary": "The valence offsets were compared with published measurements on 103 pairs, whatever face was measured, and the conduction offsets on 40, many of them derived from measured gaps. They were 0.91 and 0.93 eV off (root mean square). Half of the valence offsets were within 0.38 eV, but 19 missed by over 1 eV, and the worst by 3.9 eV. Sorted afterwards, those with a face that is said to be made neutral by a partly filled plane, or with a warning of a field, did no better than predicting no change, and those with a gap of over 6 eV were about 1.2 eV off. The work and the dipole are unchecked. About a fifth of the library was added after this comparison: most of its magnets, ordered alloys and semimetals, every crystal of over 24 atoms, and those with Pr, Nd or a noble gas.", "properties": {"valence offset": {"bar": "missed, with a mean error in a change of 0.92 eV, against a bar of 0.35 and 1.76 for predicting no change", "least_change_taken_as_resolved": "0.95 eV"}, "conduction offset": {"bar": "missed, with a mean error in a change of 0.70 eV, against a bar of 0.35 and 1.42 for predicting no change", "least_change_taken_as_resolved": "0.95 eV"}}}, "known_limit": "Our DFT code often warns that a k-mesh, which is shifted off Γ, lacks the crystal's symmetry. For 107 bulk crystals with that warning, the HSE06 gaps were within 0.1 eV of VASP's. Its effect on the slabs is untested.", "warnings": ["Nothing tests how far the two crystals would react in time, or whether this interface could be grown. Other faces, endings or oxygen contents can give very different values."], "caution": "Some of these results are doubtful; see the notes after them.", "substrate": {"formula": "GaSb", "space_group": "F-43m", "lattice_lengths_A": [6.11, 6.11, 6.11], "face": "(110)", "cells_in_the_ending": 1, "outer_planes_before_relaxing": "GaSb, GaSb at 2.2 Å", "on_the_relaxed_bare_face": "each element's outermost atom lies at a depth of 0.0 Å for Sb and 0.8 Å for Ga", "hse06_gap_eV": 0.61, "r2scan_rvv10_gap_without_spin_orbit_coupling_eV": 0.49, "spin_orbit_coupling_included": true, "bare_ionisation_energy_eV": 4.57, "bare_electron_affinity_eV": 3.95}, "film": {"formula": "LaAlO3", "space_group": "Pm-3m", "lattice_lengths_A": [3.775, 3.775, 3.775], "face": "(110)", "cells_in_the_ending": 1, "outer_planes_before_relaxing": "O, LaAlO at 1.3 Å, O₂ at 2.7 Å (the cut goes through a plane of O₂, and leaves it partly filled, with O)", "on_the_relaxed_bare_face": "each element's outermost atom lies at a depth of 0.0 Å for O, 0.9 Å for La and 1.1 Å for Al", "note": "The lattice lengths are the unstrained crystal's, and the bare levels the strained film's.", "hse06_gap_eV": 4.87, "r2scan_rvv10_gap_without_spin_orbit_coupling_eV": 4.0, "spin_orbit_coupling_included": true, "bare_ionisation_energy_eV": 7.46, "bare_electron_affinity_eV": 2.59}, "fit": "4 cells of LaAlO₃(110) on 3 of GaSb(110), with [001] along [1-1-2], in 79.2 Å² and 206 atoms; the film is strained by −0.9% and −0.9% in the plane and +0.6% along its normal", "values": {"valence_offset_eV": -3.71, "conduction_offset_eV": 0.54, "work_of_separation_J_per_m2": 0.57, "shortest_distance_across_A": 1.93, "interface_dipole_eV": -0.82, "alignment": "straddling (type I), with the lower conduction edge in GaSb and the higher valence edge in GaSb"}, "standard_errors": {}, "definitions": {"valence_offset_eV": "The film's valence edge less the substrate's.", "conduction_offset_eV": "The film's conduction edge less the substrate's.", "work_of_separation_J_per_m2": "The energy to part the interface into two relaxed slabs, with the film still strained.", "shortest_distance_across_A": "The shortest distance between an atom of the substrate and one of the film.", "interface_dipole_eV": "How far joining raises the film's levels against the substrate's, from where a common vacuum level puts them."}, "search": ["the learned potential PET-MAD, with D3's dispersion, relaxed 32 placings, and has a work of separation of 0.62 J/m² for this one", "GaSb ends, before relaxing and in one cell of its face, in GaSb, GaSb at 2.2 Å", "LaAlO₃ ends, before relaxing and in one cell of its face, in O, LaAlO at 1.3 Å, O₂ at 2.7 Å (the cut goes through a plane of O₂, and leaves it partly filled, with O)"], "other_endings": [], "bonding": "shortest distance across 1.93 Å (O–Ga, the film's atom first); contacts within 1.17 times their covalent radii and 0.7 Å of both atoms' shortest: O–Ga 2.5 per nm² at 1.93–1.95 Å, O–Sb 1.3 per nm² at 2.07 Å, Al–Ga 1.3 per nm² at 2.79 Å, La–Sb 2.5 per nm² at 3.20–3.44 Å, La–Ga 1.3 per nm² at 3.42 Å", "structure": {"cell_A": [[4.32, 6.11, 0.0], [-8.64, 6.11, 0.0], [0.0, 0.0, 56.0]], "symbols": "Ga Sb Ga Sb Ga Sb Ga Sb Ga Sb Ga Sb Ga Sb Ga Sb Ga Sb Ga Sb Ga Sb Ga Sb Ga Sb Ga Sb Ga Sb Ga Sb Ga Sb Ga Sb Ga Sb Ga Sb Ga Sb Ga Sb Ga Sb Ga Sb Ga Sb Ga Sb Ga Sb Ga Sb Ga Sb Ga Sb Ga Sb Ga Sb Ga Sb O La Al O O O La Al O O O La Al O O O La Al O O O La Al O O O La Al O O O La Al O O O La Al O O O La Al O O O La Al O O O La Al O O O La Al O O O La Al O O O La Al O O O La Al O O O La Al O O O La Al O O O La Al O O O La Al O O O La Al O O O La Al O O O La Al O O O La Al O O O La Al O O O La Al O O O La Al O O O La Al O O O La Al O O", "substrate_atoms": 66, "positions_from_the_learned_potential_A": [[-0.01, 6.57, 7.85], [-2.17, 7.85, 7.07], [-2.16, 9.14, 9.4], [-4.32, 4.57, 9.53], [-4.32, 6.12, 11.67], [-2.16, 7.66, 11.64], [-2.16, 9.16, 13.82], [-4.32, 10.69, 13.82], [-4.32, 6.11, 15.98], [-2.16, 7.64, 15.98], [-2.16, 9.16, 18.14], [-4.32, 10.69, 18.14], [-4.32, 6.11, 20.3], [-2.16, 7.64, 20.3], [-2.16, 9.16, 22.46], [-4.32, 10.69, 22.46], [-4.31, 6.1, 24.68], [-2.12, 7.61, 24.59], [-2.1, 9.23, 26.65], [-4.4, 10.48, 26.58], [-4.15, 5.95, 29.2], [-2.41, 8.11, 28.96], [-4.33, 6.57, 7.85], [-6.49, 7.85, 7.07], [-6.48, 9.14, 9.4], [-4.32, 10.68, 9.53], [0.0, 0.01, 11.67], [-6.48, 7.66, 11.64], [-6.48, 9.16, 13.82], [0.0, 4.58, 13.82], [0.0, 0.0, 15.98], [-6.48, 7.64, 15.98], [2.16, 3.05, 18.14], [0.0, 4.58, 18.14], [0.0, 0.0, 20.3], [-6.48, 7.64, 20.3], [-6.48, 9.16, 22.46], [0.0, 4.58, 22.46], [4.26, 6.11, 24.6], [-6.53, 7.6, 24.65], [1.96, 3.04, 26.82], [-0.04, 4.78, 27.0], [-4.47, 11.74, 28.82], [-6.52, 7.14, 28.65], [-0.01, 0.46, 7.85], [-2.17, 1.74, 7.07], [-2.16, 3.03, 9.4], [0.0, 4.57, 9.53], [0.0, 6.12, 11.67], [-2.16, 1.55, 11.64], [-2.16, 3.05, 13.82], [-4.32, 4.58, 13.82], [0.0, 6.11, 15.98], [2.16, 7.64, 15.98], [-2.16, 3.05, 18.14], [-4.32, 4.58, 18.14], [0.0, 6.11, 20.3], [2.16, 7.64, 20.3], [-2.16, 3.05, 22.46], [-4.32, 4.58, 22.46], [0.03, 6.06, 24.68], [-2.17, 1.54, 24.56], [-2.03, 3.11, 26.65], [-4.22, 4.6, 26.87], [-0.02, 7.05, 28.87], [-1.8, 1.55, 28.7], [0.13, 7.32, 48.93], [-0.17, 5.25, 47.96], [-1.08, 8.19, 47.85], [-2.41, 6.84, 48.05], [-2.32, 9.06, 46.68], [-0.21, 7.57, 46.4], [-2.31, 6.76, 45.2], [0.95, 6.74, 45.22], [-0.11, 5.21, 45.22], [-0.09, 7.48, 43.82], [-2.26, 9.02, 43.92], [-4.45, 8.28, 42.54], [-1.21, 8.28, 42.54], [-2.29, 6.75, 42.54], [-2.29, 9.04, 41.2], [-0.13, 7.51, 41.2], [-2.29, 6.75, 39.85], [-3.37, 9.8, 39.85], [-4.45, 8.28, 39.85], [-0.13, 7.51, 38.51], [-2.29, 9.04, 38.51], [-4.45, 8.28, 37.17], [-1.21, 8.28, 37.17], [-2.29, 6.75, 37.17], [-2.26, 9.04, 35.77], [-0.11, 7.49, 35.88], [-2.3, 6.75, 34.51], [-3.37, 9.8, 34.44], [-4.4, 8.24, 34.44], [-0.19, 7.55, 33.3], [-2.35, 9.12, 32.95], [-4.43, 8.26, 31.74], [-1.13, 8.18, 31.85], [-2.35, 6.79, 31.92], [0.09, 7.2, 30.79], [-4.19, 10.38, 48.93], [-4.49, 8.31, 47.96], [3.24, 5.13, 47.85], [1.91, 3.78, 48.05], [2.0, 6.01, 46.68], [-4.53, 10.62, 46.4], [2.01, 3.71, 45.2], [-3.37, 9.8, 45.22], [-4.43, 8.26, 45.22], [-4.41, 10.54, 43.82], [2.06, 5.96, 43.92], [-0.13, 5.22, 42.54], [3.11, 5.22, 42.54], [2.03, 3.69, 42.54], [2.03, 5.98, 41.2], [-4.45, 10.57, 41.2], [2.03, 3.69, 39.85], [0.95, 6.75, 39.85], [-0.13, 5.22, 39.85], [-4.45, 10.57, 38.51], [2.03, 5.98, 38.51], [-0.13, 5.22, 37.17], [3.11, 5.22, 37.17], [2.03, 3.69, 37.17], [2.06, 5.96, 35.8], [-4.44, 10.55, 35.81], [2.03, 3.71, 34.53], [0.95, 6.76, 34.51], [-0.11, 5.2, 34.51], [-4.49, 10.52, 33.13], [2.02, 6.02, 33.09], [-0.22, 5.2, 31.94], [3.17, 5.21, 31.86], [1.87, 3.83, 31.73], [-4.45, 10.74, 30.45], [-2.03, 4.27, 48.93], [-2.33, 2.2, 47.96], [-3.24, 5.13, 47.85], [-4.57, 3.78, 48.05], [-4.48, 6.01, 46.68], [-2.37, 4.51, 46.4], [-4.47, 3.71, 45.2], [-1.21, 3.69, 45.22], [-2.27, 2.15, 45.22], [-2.25, 4.43, 43.82], [-4.42, 5.96, 43.92], [-6.61, 5.22, 42.54], [-3.37, 5.22, 42.54], [-4.45, 3.69, 42.54], [-4.45, 5.98, 41.2], [-2.29, 4.46, 41.2], [-4.45, 3.69, 39.85], [-5.53, 6.75, 39.85], [-6.61, 5.22, 39.85], [-2.29, 4.46, 38.51], [-4.45, 5.98, 38.51], [-6.61, 5.22, 37.17], [-3.37, 5.22, 37.17], [-4.45, 3.69, 37.17], [-4.43, 5.95, 35.75], [-2.25, 4.44, 35.9], [-4.45, 3.69, 34.49], [-5.53, 6.75, 34.45], [-6.63, 5.23, 34.41], [-2.41, 4.51, 33.33], [-4.58, 6.02, 32.92], [-6.58, 5.2, 31.72], [-3.3, 5.16, 31.76], [-4.49, 3.66, 31.79], [-1.99, 4.3, 30.82], [-6.35, 7.32, 48.93], [-6.65, 5.25, 47.96], [1.08, 2.08, 47.85], [-0.25, 0.73, 48.05], [-0.16, 2.95, 46.68], [-6.69, 7.57, 46.4], [-0.15, 0.65, 45.2], [-5.53, 6.74, 45.22], [-6.59, 5.21, 45.22], [-6.57, 7.48, 43.82], [-0.1, 2.91, 43.92], [-2.29, 2.17, 42.54], [0.95, 2.17, 42.54], [-0.13, 0.64, 42.54], [-0.13, 2.93, 41.2], [-6.61, 7.51, 41.2], [-0.13, 0.64, 39.85], [-1.21, 3.69, 39.85], [-2.29, 2.17, 39.85], [-6.61, 7.51, 38.51], [-0.13, 2.93, 38.51], [-2.29, 2.17, 37.17], [0.95, 2.17, 37.17], [-0.13, 0.64, 37.17], [-0.09, 2.9, 35.79], [-6.57, 7.5, 35.84], [-0.14, 0.65, 34.51], [-1.23, 3.69, 34.53], [-2.28, 2.16, 34.53], [-6.62, 7.61, 33.22], [-0.19, 2.96, 33.08], [-2.34, 2.25, 31.81], [1.01, 2.16, 31.91], [-0.18, 0.73, 31.85], [-6.52, 7.55, 30.65]], "relaxed_positions_A": [[-0.01, 6.57, 7.85], [-2.17, 7.85, 7.07], [-2.16, 9.14, 9.4], [-4.32, 4.57, 9.53], [-4.32, 6.12, 11.67], [-2.16, 7.66, 11.64], [-2.16, 9.16, 13.82], [-4.32, 10.69, 13.82], [-4.32, 6.11, 15.98], [-2.16, 7.64, 15.98], [-2.16, 9.16, 18.14], [-4.32, 10.69, 18.14], [-4.32, 6.11, 20.3], [-2.16, 7.64, 20.3], [-2.16, 9.16, 22.46], [-4.32, 10.69, 22.46], [-4.29, 6.1, 24.67], [-2.11, 7.6, 24.58], [-2.1, 9.25, 26.62], [-4.41, 10.46, 26.55], [-4.11, 5.95, 29.19], [-2.37, 8.11, 28.93], [-4.33, 6.57, 7.85], [-6.49, 7.85, 7.07], [-6.48, 9.14, 9.4], [-4.32, 10.68, 9.53], [0.0, 0.01, 11.67], [-6.48, 7.66, 11.64], [-6.48, 9.16, 13.82], [0.0, 4.58, 13.82], [0.0, 0.0, 15.98], [-6.48, 7.64, 15.98], [2.16, 3.05, 18.14], [0.0, 4.58, 18.14], [0.0, 0.0, 20.3], [-6.48, 7.64, 20.3], [-6.48, 9.16, 22.46], [0.0, 4.58, 22.46], [4.26, 6.11, 24.59], [-6.52, 7.59, 24.64], [1.95, 3.02, 26.8], [-0.02, 4.79, 27.02], [-4.46, 11.7, 28.8], [-6.51, 7.11, 28.62], [-0.01, 0.46, 7.85], [-2.17, 1.74, 7.07], [-2.16, 3.03, 9.4], [0.0, 4.57, 9.53], [0.0, 6.12, 11.67], [-2.16, 1.55, 11.64], [-2.16, 3.05, 13.82], [-4.32, 4.58, 13.82], [0.0, 6.11, 15.98], [2.16, 7.64, 15.98], [-2.16, 3.05, 18.14], [-4.32, 4.58, 18.14], [0.0, 6.11, 20.3], [2.16, 7.64, 20.3], [-2.16, 3.05, 22.46], [-4.32, 4.58, 22.46], [0.05, 6.06, 24.68], [-2.16, 1.55, 24.57], [-2.01, 3.12, 26.64], [-4.21, 4.6, 26.86], [0.02, 7.05, 28.82], [-1.75, 1.55, 28.72], [0.12, 7.33, 48.92], [-0.19, 5.26, 47.95], [-1.1, 8.2, 47.84], [-2.43, 6.84, 48.04], [-2.34, 9.07, 46.68], [-0.22, 7.58, 46.4], [-2.32, 6.77, 45.19], [0.94, 6.75, 45.22], [-0.13, 5.22, 45.21], [-0.1, 7.49, 43.81], [-2.27, 9.03, 43.91], [-4.46, 8.28, 42.53], [-1.23, 8.28, 42.53], [-2.3, 6.76, 42.53], [-2.31, 9.05, 41.19], [-0.14, 7.52, 41.19], [-2.3, 6.76, 39.84], [-3.39, 9.81, 39.84], [-4.46, 8.28, 39.84], [-0.15, 7.52, 38.5], [-2.3, 9.05, 38.5], [-4.46, 8.28, 37.16], [-1.23, 8.28, 37.16], [-2.3, 6.76, 37.16], [-2.27, 9.05, 35.76], [-0.12, 7.49, 35.87], [-2.32, 6.76, 34.48], [-3.38, 9.81, 34.43], [-4.41, 8.25, 34.45], [-0.21, 7.57, 33.28], [-2.36, 9.13, 32.94], [-4.43, 8.28, 31.69], [-1.14, 8.19, 31.83], [-2.37, 6.8, 31.92], [0.07, 7.22, 30.77], [-4.2, 10.39, 48.92], [-4.51, 8.32, 47.95], [3.22, 5.14, 47.84], [1.89, 3.79, 48.04], [1.98, 6.02, 46.68], [-4.54, 10.63, 46.4], [2.0, 3.72, 45.19], [-3.38, 9.81, 45.22], [-4.45, 8.27, 45.21], [-4.42, 10.54, 43.81], [2.05, 5.97, 43.91], [-0.14, 5.23, 42.53], [3.09, 5.23, 42.53], [2.02, 3.7, 42.53], [2.01, 5.99, 41.19], [-4.46, 10.58, 41.19], [2.02, 3.7, 39.84], [0.93, 6.76, 39.84], [-0.14, 5.23, 39.84], [-4.47, 10.58, 38.5], [2.02, 5.99, 38.5], [-0.14, 5.23, 37.16], [3.09, 5.23, 37.16], [2.02, 3.7, 37.16], [2.04, 5.97, 35.79], [-4.46, 10.55, 35.81], [2.02, 3.72, 34.5], [0.94, 6.77, 34.49], [-0.12, 5.21, 34.49], [-4.52, 10.53, 33.13], [2.01, 6.04, 33.06], [-0.23, 5.21, 31.88], [3.16, 5.2, 31.85], [1.86, 3.83, 31.72], [-4.45, 10.7, 30.45], [-2.04, 4.28, 48.92], [-2.35, 2.21, 47.95], [-3.26, 5.14, 47.84], [-4.59, 3.79, 48.04], [-4.5, 6.02, 46.68], [-2.38, 4.52, 46.4], [-4.48, 3.72, 45.19], [-1.22, 3.7, 45.22], [-2.29, 2.16, 45.21], [-2.26, 4.44, 43.81], [-4.43, 5.97, 43.91], [-6.62, 5.23, 42.53], [-3.39, 5.23, 42.53], [-4.46, 3.7, 42.53], [-4.47, 5.99, 41.19], [-2.3, 4.47, 41.19], [-4.46, 3.7, 39.84], [-5.55, 6.76, 39.84], [-6.62, 5.23, 39.84], [-2.31, 4.47, 38.5], [-4.46, 5.99, 38.5], [-6.62, 5.23, 37.16], [-3.39, 5.23, 37.16], [-4.46, 3.7, 37.16], [-4.45, 5.95, 35.75], [-2.25, 4.45, 35.9], [-4.48, 3.71, 34.46], [-5.55, 6.76, 34.44], [-6.66, 5.25, 34.42], [-2.43, 4.53, 33.32], [-4.59, 6.02, 32.94], [-6.58, 5.21, 31.66], [-3.32, 5.17, 31.75], [-4.51, 3.68, 31.78], [-2.01, 4.32, 30.8], [-6.36, 7.33, 48.92], [-6.67, 5.26, 47.95], [1.06, 2.09, 47.84], [-0.27, 0.73, 48.04], [-0.18, 2.96, 46.68], [-6.7, 7.58, 46.4], [-0.16, 0.66, 45.19], [-5.54, 6.75, 45.22], [-6.61, 5.22, 45.21], [-6.58, 7.49, 43.81], [-0.11, 2.92, 43.91], [-2.3, 2.17, 42.53], [0.93, 2.17, 42.53], [-0.14, 0.65, 42.53], [-0.15, 2.94, 41.19], [-6.62, 7.52, 41.19], [-0.14, 0.65, 39.84], [-1.23, 3.7, 39.84], [-2.3, 2.17, 39.84], [-6.63, 7.52, 38.5], [-0.14, 2.94, 38.5], [-2.3, 2.17, 37.16], [0.93, 2.17, 37.16], [-0.14, 0.65, 37.16], [-0.1, 2.91, 35.78], [-6.58, 7.5, 35.85], [-0.16, 0.66, 34.47], [-1.25, 3.7, 34.51], [-2.3, 2.17, 34.53], [-6.64, 7.63, 33.23], [-0.21, 2.97, 33.05], [-2.35, 2.26, 31.79], [1.0, 2.16, 31.9], [-0.18, 0.72, 31.85], [-6.53, 7.55, 30.64]], "largest_force_eV_per_A": 0.047}, "notes_on_the_results": {"warnings": ["LaAlO₃'s bare levels, and so the dipole, are those of its partly filled plane, and may be far from a real surface's. So may the line-up, where the crystals hardly bond."]}, "run_times": ["structure search with the learned potential PET-MAD and D3 (206 atoms): 478 s on 16 vCPUs (Intel Xeon).", "r²SCAN+rVV10 potentials and edges of a bulk crystal in our DFT code, 2 runs (2 to 5 atoms): 4 s each on 16 vCPUs (AMD EPYC).", "HSE06 band edges of a bulk crystal in our DFT code, 2 runs (2 to 5 atoms): 5 to 8 s each on 16 vCPUs (AMD EPYC).", "r²SCAN+rVV10 relaxation of a slab in our DFT code, 3 runs (66 to 206 atoms): 51 to 927 s each on 16 vCPUs (AMD EPYC, Intel Xeon).", "r²SCAN+rVV10 single point of a slab in our DFT code, 3 runs (66 to 206 atoms): 35 to 390 s each on 16 vCPUs (AMD EPYC, Intel Xeon)."]}